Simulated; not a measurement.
{"material": "amorphous Si₆₉La₂₅Sr₆ oxynitride with 34% N", "family": "silicate, aluminate and oxynitride glasses", "design": {"Al": 0, "Mg": 0, "Sr": 6, "La": 25, "Y": 0, "Sc": 0, "Ta": 0, "Ti": 0, "nitrogen": 34}, "nominal_atomic_percent": {"Si": 27.05, "La": 9.8, "Sr": 2.35, "O": 40.13, "N": 20.67}, "method": "One small cell of this glass, which a learned potential quenched from the melt. r²SCAN in the DFT code relaxed the atoms without spin, in a cell whose volume the potential had set, and HSE06 was run on the result. A gap lies between a cell's highest filled and lowest empty levels at Γ, so tail and defect states count. The formation energy is from the elements' crystals and O₂ and N₂ molecules, with no correction. The quench is many orders of magnitude faster than any real melt's, and the glass has no hydrogen or pores, so a deposited film may be denser or lighter. This composition may crystallise, unmix or lose nitrogen when it is really melted.", "check_against_measurements": "None of these values has been checked against measurements.", "atoms_in_the_cell": {"La": 8, "N": 16, "O": 32, "Si": 21, "Sr": 2}, "shows_crystalline_order": false, "formation_energy_ev_per_atom": -2.48, "r2scan_gap_ev": 3.398, "hse06_gap_ev": 4.486, "relaxation": {"converged": true, "steps": 7, "energy_change_ev": -0.145, "largest_force_left_ev_per_angstrom": 0.03}, "structure_from_the_learned_potential": {"cubic_cell_side_angstrom": 10.336, "positions_angstrom": {"La": [[1.861, 8.523, 4.664], [8.815, 7.298, 2.69], [2.075, 4.769, 4.235], [9.672, 6.599, 6.667], [3.188, 0.614, 2.579], [3.022, 7.367, 8.184], [5.775, 1.72, 10.279], [8.519, 2.961, 7.197]], "N": [[2.596, 1.792, 0.291], [6.076, 10.288, 8.673], [1.367, 2.233, 7.88], [7.488, 8.477, 6.939], [2.331, 0.962, 5.36], [5.048, 1.29, 6.413], [7.137, 2.517, 4.931], [0.222, 7.885, 8.682], [4.59, 7.184, 0.39], [2.57, 4.947, 8.243], [3.441, 3.588, 5.973], [8.462, 9.914, 2.634], [10.033, 4.641, 8.511], [6.367, 9.988, 4.514], [8.725, 4.039, 0.705], [10.093, 1.483, 1.059]], "O": [[10.087, 6.278, 0.54], [1.673, 2.755, 2.664], [0.517, 10.03, 6.886], [8.813, 9.936, 8.742], [4.869, 3.535, 8.54], [7.167, 6.142, 1.122], [2.066, 7.583, 0.249], [3.42, 0.345, 8.388], [2.82, 5.927, 2.153], [1.6, 7.38, 6.513], [5.829, 3.914, 1.069], [5.576, 4.86, 4.54], [6.012, 7.334, 5.001], [0.824, 10.2, 2.899], [0.97, 3.925, 0.422], [8.0, 4.854, 5.772], [0.693, 4.494, 6.193], [7.706, 4.552, 3.106], [3.492, 6.553, 4.791], [9.996, 1.874, 5.82], [4.573, 1.839, 4.111], [7.529, 1.968, 1.556], [3.157, 8.57, 2.507], [0.048, 6.97, 4.231], [6.541, 8.258, 2.124], [10.106, 8.748, 0.991], [5.564, 0.288, 1.95], [8.056, 2.119, 9.342], [7.114, 8.096, 9.783], [4.762, 8.991, 6.654], [4.766, 5.77, 6.933], [1.067, 10.328, 9.35]], "Si": [[0.453, 7.655, 10.306], [7.345, 9.168, 8.493], [4.843, 0.086, 7.568], [9.928, 10.18, 1.833], [8.67, 2.321, 0.494], [7.25, 4.518, 1.476], [6.277, 8.736, 5.807], [1.23, 2.463, 1.121], [0.013, 9.535, 8.385], [6.211, 7.457, 0.67], [4.945, 6.141, 5.316], [9.997, 4.762, 10.19], [2.147, 1.189, 9.08], [3.676, 1.983, 5.594], [6.752, 9.816, 2.752], [1.028, 1.236, 6.417], [3.965, 4.303, 7.426], [7.051, 4.181, 4.615], [1.18, 4.073, 7.727], [3.256, 7.33, 1.449], [5.964, 1.309, 4.952]], "Sr": [[3.59, 4.507, 0.289], [9.198, 2.035, 3.573]]}}, "structure_relaxed_by_dft": {"cubic_cell_side_angstrom": 10.336, "positions_angstrom": {"La": [[1.823, 8.532, 4.642], [8.807, 7.318, 2.646], [2.114, 4.724, 4.242], [9.677, 6.56, 6.667], [3.204, 0.613, 2.58], [2.985, 7.362, 8.168], [5.75, 1.754, 10.249], [8.458, 2.921, 7.189]], "N": [[2.607, 1.812, 0.289], [6.104, 10.306, 8.675], [1.396, 2.24, 7.86], [7.492, 8.484, 6.943], [2.314, 0.978, 5.349], [5.04, 1.283, 6.412], [7.121, 2.503, 4.909], [0.278, 7.905, 8.684], [4.598, 7.134, 0.436], [2.585, 4.935, 8.256], [3.459, 3.586, 5.981], [8.453, 9.927, 2.609], [10.044, 4.621, 8.515], [6.335, 9.976, 4.496], [8.717, 4.043, 0.701], [10.087, 1.494, 1.043]], "O": [[10.122, 6.286, 0.536], [1.655, 2.741, 2.662], [0.511, 10.039, 6.896], [8.827, 9.912, 8.775], [4.871, 3.502, 8.542], [7.183, 6.158, 1.128], [2.09, 7.602, 0.256], [3.447, 0.361, 8.402], [2.763, 5.937, 2.165], [1.578, 7.381, 6.475], [5.83, 3.933, 1.096], [5.572, 4.852, 4.521], [6.011, 7.323, 5.028], [0.812, 10.202, 2.883], [0.982, 3.939, 0.436], [8.0, 4.85, 5.738], [0.705, 4.467, 6.185], [7.719, 4.54, 3.102], [3.5, 6.522, 4.796], [9.972, 1.853, 5.816], [4.552, 1.848, 4.113], [7.507, 1.94, 1.537], [3.168, 8.579, 2.517], [10.308, 7.045, 4.267], [6.53, 8.264, 2.14], [10.119, 8.751, 0.987], [5.542, 0.287, 1.936], [8.048, 2.135, 9.332], [7.106, 8.099, 9.795], [4.767, 8.991, 6.678], [4.804, 5.742, 6.945], [1.075, 0.02, 9.362]], "Si": [[0.487, 7.668, 10.308], [7.352, 9.169, 8.501], [4.862, 0.088, 7.581], [9.929, 10.196, 1.814], [8.646, 2.317, 0.489], [7.248, 4.54, 1.48], [6.265, 8.726, 5.82], [1.235, 2.466, 1.11], [0.027, 9.55, 8.398], [6.209, 7.462, 0.684], [4.954, 6.12, 5.328], [10.003, 4.764, 10.198], [2.168, 1.206, 9.072], [3.665, 1.976, 5.6], [6.736, 9.826, 2.731], [1.014, 1.244, 6.415], [3.988, 4.296, 7.435], [7.046, 4.172, 4.598], [1.19, 4.072, 7.725], [3.262, 7.325, 1.481], [5.945, 1.294, 4.941]], "Sr": [[3.626, 4.542, 0.289], [9.212, 2.018, 3.583]]}}, "run_times": ["a learned potential's quench at 7 K/ps in LAMMPS, 4 melts to a run, 4 runs (398 to 401 atoms): 4,131 to 4,451 s each on 4 vCPUs (AMD EPYC).", "a learned potential's quench of 6 small cells in LAMMPS (79 atoms): 230 s on 4 vCPUs (AMD EPYC).", "r²SCAN relaxation, 6 runs (77 to 79 atoms): 23 to 55 s each on 16 vCPUs (AMD EPYC, Intel Xeon).", "r²SCAN single point, 6 runs (77 to 79 atoms): 6 to 23 s each on 16 vCPUs (AMD EPYC, Intel Xeon).", "HSE06 single point, 6 runs (77 to 79 atoms): 13 to 22 s each on 16 vCPUs (AMD EPYC, Intel Xeon)."]}